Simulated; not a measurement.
{"material": "F-43m InAs(110) on Fm-3m GeTe(110)", "family": "junctions of semiconductors and insulators", "design": {"substrate": "GeTe Fm-3m", "film": "InAs", "fit": 1}, "method": "One abrupt interface between two stoichiometric slabs in vacuum, at 0 K, with the film strained to the substrate. Indices are on the axes of each space group's standard setting. Each crystal was relaxed beforehand in r²SCAN+rVV10 in VASP. The learned potential PET-MAD ranked its faces and endings, and with D3 chose the arrangement, and but for magnetic metals and some other magnets set the film's thinning and inner displacements and each slab's far face, which DFT holds as they are. r²SCAN+rVV10 in our DFT code (PAW, 480 eV, dipole correction) relaxed up to 6 Å on each side of the interface, and the same atoms of each slab alone, for up to three pairs of endings. The values are those of the pair with the highest work of separation less the cost of its two cuts, which is the potential's less what the bare slabs gain in DFT. Band edges are those of the unstrained bulk crystals in HSE06, plus any spin–orbit shift from r²SCAN in VASP, lined up by the atoms' potentials in each slab's middle, and followed to the interface along any field there.", "check_against_measurements": {"summary": "The valence offsets were compared with published measurements on 103 pairs, whatever face was measured, and the conduction offsets on 40, many of them derived from measured gaps. They were 0.91 and 0.93 eV off (root mean square). Half of the valence offsets were within 0.38 eV, but 19 missed by over 1 eV, and the worst by 3.9 eV. Sorted afterwards, those with a face that is said to be made neutral by a partly filled plane, or with a warning of a field, did no better than predicting no change, and those with a gap of over 6 eV were about 1.2 eV off. The work and the dipole are unchecked. About a fifth of the library was added after this comparison: most of its magnets, ordered alloys and semimetals, every crystal of over 24 atoms, and those with Pr, Nd or a noble gas.", "properties": {"valence offset": {"bar": "missed, with a mean error in a change of 0.92 eV, against a bar of 0.35 and 1.76 for predicting no change", "least_change_taken_as_resolved": "0.95 eV"}, "conduction offset": {"bar": "missed, with a mean error in a change of 0.70 eV, against a bar of 0.35 and 1.42 for predicting no change", "least_change_taken_as_resolved": "0.95 eV"}}}, "known_limit": "Our DFT code often warns that a k-mesh, which is shifted off Γ, lacks the crystal's symmetry. For 107 bulk crystals with that warning, the HSE06 gaps were within 0.1 eV of VASP's. Its effect on the slabs is untested.", "warnings": ["Spin–orbit coupling may close or invert GeTe's gap, which these edges don't allow for, so they may be out by a few tenths of an eV.", "Nothing tests how far the two crystals would react in time, or whether this interface could be grown. Other faces, endings or oxygen contents can give very different values."], "caution": "Some of these results are doubtful; see the notes after them.", "substrate": {"formula": "GeTe", "space_group": "Fm-3m", "lattice_lengths_A": [5.945, 5.945, 5.945], "face": "(110)", "cells_in_the_ending": 1, "outer_planes_before_relaxing": "GeTe, GeTe at 2.1 Å", "on_the_relaxed_bare_face": "each element's outermost atom lies at a depth of 0.0 Å for Te and 0.3 Å for Ge", "hse06_gap_eV": 0.28, "r2scan_rvv10_gap_without_spin_orbit_coupling_eV": 0.12, "spin_orbit_coupling_included": true, "bare_ionisation_energy_eV": 4.58, "bare_electron_affinity_eV": 4.3}, "film": {"formula": "InAs", "space_group": "F-43m", "lattice_lengths_A": [6.088, 6.088, 6.088], "face": "(110)", "cells_in_the_ending": 1, "outer_planes_before_relaxing": "InAs, InAs at 2.2 Å", "on_the_relaxed_bare_face": "each element's outermost atom lies at a depth of 0.0 Å for As and 0.8 Å for In", "note": "The lattice lengths are the unstrained crystal's, and the bare levels the strained film's.", "hse06_gap_eV": 0.29, "r2scan_rvv10_gap_without_spin_orbit_coupling_eV": 0.12, "spin_orbit_coupling_included": true, "bare_ionisation_energy_eV": 5.07, "bare_electron_affinity_eV": 4.78}, "fit": "1 cell of InAs(110) on 1 of GeTe(110), with [1-10] along [1-10], in 25.0 Å² and 44 atoms; the film is strained by −2.4% and −2.4% in the plane and +2.0% along its normal", "values": {"valence_offset_eV": -0.65, "conduction_offset_eV": -0.64, "work_of_separation_J_per_m2": 0.76, "shortest_distance_across_A": 2.76, "interface_dipole_eV": -0.16, "alignment": "a broken gap (type III), with the lower conduction edge in InAs and the higher valence edge in GeTe"}, "standard_errors": {"valence_offset_eV": 0.2, "conduction_offset_eV": 0.2, "interface_dipole_eV": 0.2}, "definitions": {"valence_offset_eV": "The film's valence edge less the substrate's.", "conduction_offset_eV": "The film's conduction edge less the substrate's.", "work_of_separation_J_per_m2": "The energy to part the interface into two relaxed slabs, with the film still strained.", "shortest_distance_across_A": "The shortest distance between an atom of the substrate and one of the film.", "interface_dipole_eV": "How far joining raises the film's levels against the substrate's, from where a common vacuum level puts them.", "standard_errors": "Rough allowances for tied endings, a field in a slab, charge in r²SCAN's bands or a semimetal's gap on the k-mesh. They aren't statistical, and leave out the method's own error."}, "search": ["the learned potential PET-MAD, with D3's dispersion, relaxed 32 placings, and has a work of separation of 0.75 J/m² for this one", "GeTe ends, before relaxing and in one cell of its face, in GeTe, GeTe at 2.1 Å", "InAs ends, before relaxing and in one cell of its face, in InAs, InAs at 2.2 Å"], "other_endings": [], "bonding": "shortest distance across 2.76 Å (As–Ge, the film's atom first); contacts within 1.17 times their covalent radii and 0.7 Å of both atoms' shortest: As–Ge 4.0 per nm² at 2.76 Å, In–Te 4.0 per nm² at 2.92 Å", "structure": {"cell_A": [[4.204, 0.0, 0.0], [0.0, 5.945, 0.0], [0.0, 0.0, 60.48]], "symbols": "Ge Te Ge Te Ge Te Ge Te Ge Te Ge Te Ge Te Ge Te Ge Te Ge Te Ge Te In As In As In As In As In As In As In As In As In As In As In As", "substrate_atoms": 22, "positions_from_the_learned_potential_A": [[0.0, 0.17, 7.74], [0.0, 2.89, 7.44], [2.11, 3.04, 9.33], [2.1, 5.88, 9.57], [0.0, 0.19, 11.86], [4.2, 2.92, 11.77], [2.1, 2.97, 13.81], [2.1, 0.0, 13.81], [0.0, 0.0, 15.91], [0.0, 2.97, 15.91], [2.1, 2.97, 18.01], [2.1, 0.0, 18.01], [0.0, 0.0, 20.12], [0.0, 2.97, 20.12], [2.1, 2.97, 22.22], [2.1, 0.0, 22.22], [4.05, 5.81, 24.31], [0.01, 3.03, 24.3], [2.06, 2.86, 26.5], [2.09, 0.06, 26.43], [3.93, 5.8, 28.5], [4.2, 3.09, 28.46], [0.37, 1.44, 52.29], [2.47, 0.13, 53.04], [2.48, 4.87, 50.66], [0.37, 3.34, 50.53], [0.38, 1.87, 48.34], [2.48, 0.33, 48.4], [2.48, 4.86, 46.18], [0.37, 3.33, 46.18], [0.37, 1.89, 43.99], [2.48, 0.36, 43.99], [2.48, 4.86, 41.79], [0.37, 3.33, 41.79], [0.37, 1.89, 39.6], [2.48, 0.36, 39.6], [2.48, 4.86, 37.4], [0.37, 3.33, 37.4], [0.37, 1.87, 35.25], [2.47, 0.34, 35.18], [2.51, 4.88, 32.96], [0.4, 3.35, 33.09], [0.27, 1.77, 31.06], [2.38, 0.2, 30.66]], "relaxed_positions_A": [[0.0, 0.17, 7.74], [0.0, 2.89, 7.44], [2.11, 3.04, 9.33], [2.1, 5.88, 9.57], [0.0, 0.19, 11.86], [4.2, 2.92, 11.77], [2.1, 2.97, 13.81], [2.1, 0.0, 13.81], [0.0, 0.0, 15.91], [0.0, 2.97, 15.91], [2.1, 2.97, 18.01], [2.1, 0.0, 18.01], [0.0, 0.0, 20.12], [0.0, 2.97, 20.12], [2.1, 2.97, 22.22], [2.1, 0.0, 22.22], [4.07, 5.78, 24.27], [0.02, 2.99, 24.3], [2.04, 2.82, 26.47], [2.09, 0.0, 26.43], [3.99, 5.79, 28.45], [4.2, 3.05, 28.48], [0.35, 1.45, 52.32], [2.46, 0.14, 53.07], [2.46, 4.89, 50.69], [0.36, 3.35, 50.56], [0.36, 1.88, 48.37], [2.46, 0.34, 48.44], [2.46, 4.88, 46.22], [0.35, 3.34, 46.22], [0.36, 1.9, 44.02], [2.46, 0.37, 44.02], [2.46, 4.88, 41.83], [0.35, 3.34, 41.83], [0.36, 1.9, 39.63], [2.46, 0.37, 39.63], [2.46, 4.88, 37.44], [0.35, 3.34, 37.44], [0.35, 1.88, 35.28], [2.45, 0.35, 35.22], [2.46, 4.9, 32.97], [0.36, 3.37, 33.12], [0.29, 1.77, 31.09], [2.4, 0.22, 30.67]], "largest_force_eV_per_A": 0.02}, "notes_on_the_results": {"warnings": ["r²SCAN all but closes InAs's gap, so its edges are less sure.", "In r²SCAN's narrower gaps the two crystals' bands overlap, so charge that passes between them may make the offsets too small."]}, "run_times": ["structure search with the learned potential PET-MAD and D3 (44 atoms): 79 s on 16 vCPUs (AMD EPYC).", "r²SCAN+rVV10 potentials and edges of a bulk crystal in our DFT code, 2 runs (2 atoms): 3 to 4 s each on 16 vCPUs (AMD EPYC).", "HSE06 band edges of a bulk crystal in our DFT code, 2 runs (2 atoms): 5 to 6 s each on 16 vCPUs (AMD EPYC).", "r²SCAN+rVV10 relaxation of a slab in our DFT code, 3 runs (22 to 44 atoms): 25 to 181 s each on 16 vCPUs (AMD EPYC).", "r²SCAN+rVV10 single point of a slab in our DFT code, 3 runs (22 to 44 atoms): 12 to 46 s each on 16 vCPUs (AMD EPYC)."]}